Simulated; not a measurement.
{"film": "amorphous In–Ga–Zn oxide (In:Ga:Zn = 1:3:2)", "defect": "an added H₂ molecule", "series": "H₂ molecules in amorphous In–Ga–Zn oxide (In:Ga:Zn = 1:3:2), from site to site", "method": "Plane-wave PAW DFT in our DFT code, at the one k-point (¼, ¼, ¼) and at the film's own fixed lattice. r²SCAN found the structures, with the middle of a smooth cutoff at 330 eV in the searches and then at 540 eV. HSE06, DD-PBE0 and HISS are single points at those structures, at 510 eV. DD-PBE0 has 1/ε∞ = 0.294 of exact exchange, by the film's calculated ε∞, and HISS is a double range-separated hybrid. An even number of electrons was relaxed without spin, and then tested for a lower magnetic state in r²SCAN, but in the hybrids only at saddles with a narrow gap. \"HSE06, relaxed\" is no single point, but has each structure converged again in HSE06. At each charge DFT relaxed starting structures about the site, and for a full shell that stayed there a learned potential proposed more. The lowest form at the site was taken, which needn't be the lowest in the cell. Where hops were searched, it then settled, step by step, into any lower minimum that it reaches with its electrons kept, either over less than 0.2 eV or, if that minimum is no hop away, by a way no higher than its lowest hop. Values are for the settled form unless they say otherwise. Only intact H₂ was searched, and a split pair may lie lower. Its turning is treated as a harmonic vibration, which is crude in a wide void. A hop moves an O or H by over 1.5 Å to another site, or changes what an H is bonded to. It keeps any trapped electrons at every minimum and saddle on its way, and in r²SCAN has a barrier back of at least 0.15 eV. Its barrier is r²SCAN's highest saddle over the start, with no zero-point energy or correction for images. Where it has several, those within 0.1 eV of that one were tested too, and some lower ones, as where its prefactor is large. Its rate adds the waiting time over any of them that lengthens the wait by a quarter or more in some method. An untested one may still be the slowest. A rate is along that one way, and counts no time in any minimum but the start. A hop's end may fall further. A single hop may be undone, so these aren't the activation energies of diffusion. Climbing-image nudged elastic bands (NEBs) ran towards the likeliest neighbouring minima. A saddle was sought at each hump, and any that converged was relaxed down both sides, until saddles, or NEBs with no hump, joined the two ends, or a few rounds had run. The lowest hops found are given, with each sort of end in turn. Rates are from harmonic transition-state theory with quantum modes and no thermal expansion, times Skodje and Truhlar's tunnelling factor for a parabolic barrier. A prefactor is one saddle's rate divided by exp(−barrier/kT), so it includes the zero-point energy, which the barrier leaves out. Every method's rate has r²SCAN's prefactor, in which any other mode within 15 cm⁻¹ of zero counts as 15. The modes are the whole cell's, at the lower cutoff. Structures and charges are r²SCAN's. In, Ga and Zn count as bonded to O within 2.65, 2.35 and 2.5 Å, and to H within 2.45, 2.2 and 2.25. A bond to O is broken or made if it passes that by 0.15 Å on both sides. Coordinates are in Å from the O, the vacant site, the H or the middle of two H.", "film's_making": "The film is modelled by 8 cubic, periodic and stoichiometric cells of 168 atoms, with no surface and no hydrogen of their own. A learned potential cooled each from a melt, at 10 K/ps from 1,900 to 700 K, at no pressure. r²SCAN relaxed the cells to zero pressure, though a cube keeps a shear stress of about 1 GPa, and aged them: it put a vacancy (neutral, and +2) or a proton at each O, or a hydride beside each metal atom, relaxed, undid that and relaxed again, and kept any form that was over 0.04 eV lower with no O–O or metal–metal bond. A wider search can still find lower ones. A sputtered or ALD film isn't made so, and its structure may differ.", "known_errors": "At 34 sites r²SCAN's search was repeated with twice the effort and another seed. Of their 50 lowest barriers, 37 stayed within 0.05 eV. The rest moved by a median of 24%, and three several-fold, mostly as the defect began in another form. At the full cutoff and with opposite finite differences, 12 hops' r²SCAN prefactors moved by 0.08 of a decade (root mean square; 20%), but the harmonic approximation itself wasn't tested. Converged again in cells eight times as large, in r²SCAN at the lower cutoff, 61 barriers moved by 0.10 eV (root mean square; 12% of their mean), and most where the defect rearranges the film widely. Nine more had saddles whose filled level lay over r²SCAN's conduction edge or within 0.3 eV of it, and at least four of those ionised. Even with their electrons kept at the defect, the nine fell by 25% on average (17% in HSE06 at those structures), and two by over 75%. At the same structures, 31 r²SCAN barriers differed in VASP by 0.05 eV (root mean square; 6%). Against the RPA at the same structures, 36 barriers of defects with H were on average 12% lower in r²SCAN, and 7 to 8% in HSE06 and DD-PBE0, while HISS's scattered by 12%. For 24 of bare vacancies, the root mean square difference was 5% in HSE06 and DD-PBE0, 10% in r²SCAN and 14% in HISS.", "lab_check": "We found no measured barrier or rate that is known to be this defect's, so these values are unchecked. Models of films' anneals and transistors' drift that were built on like calculations have missed their tests against measurements.", "cell": {"atoms": "In12 Ga36 Zn24 O96", "side_Å": 12.77, "film's_density_g/cm³": 5.48}, "site": "cell 6, site 90, an O that was chosen beside its cell's widest void", "charges": [{"charge": "0", "start": {"hydrogen_is": "H₂", "hydrogen": [{"nearest_O_Å": 2.265, "other_H_Å": 0.749, "Bader_charge_e": 0.05}, {"nearest_O_Å": 2.379, "other_H_Å": 0.749, "Bader_charge_e": -0.06}]}, "search": "33 relaxations at neighbouring places, 22 NEBs and 27 saddles", "hops": [{"hop": "from H₂ to one H on metal and a hydroxyl", "saddles_on_the_way": 1, "H_moves_Å": [1.44, 0.73], "film's_change": {"furthest_move": "O by 0.49 Å", "bonds_broken": "1 In–O and 1 Zn–O", "bonds_made": "1 Ga–O and 2 Zn–O"}, "saddle": {"its_unstable_mode_moves_most": "H", "hydrogen": [{"nearest_O_Å": 1.134, "next_O_Å": 2.46, "between_those_O_Å": 2.93, "nearest_O's_metals": "Ga at 1.88 Å (4 O), Ga at 2.00 Å (5 O), Zn at 2.12 Å (4 O)", "other_H_Å": 1.12, "Bader_charge_e": 0.49}, {"nearest_O_Å": 2.24, "its_metals": "Zn at 1.79 Å (4 O)", "other_H_Å": 1.12, "Bader_charge_e": -0.46}], "atoms_within_3.5_Å_of_the_moving_H_xyz": "H 0.00 0.00 0.00; H 0.59 0.94 0.18; O -0.37 -1.06 -0.15; Zn 0.89 0.78 1.93; Ga 1.09 -1.76 -1.11; O -1.98 1.36 -0.57; Ga -0.33 -1.96 1.63; O 2.32 -0.50 -1.46; Zn -2.61 0.38 0.94; O -0.97 1.22 2.38; Zn -2.11 -1.70 -1.17; Ga 2.76 1.04 -0.56; O 0.98 -1.12 2.66; O -2.15 -1.39 1.87; O 1.38 -2.86 0.35; O 2.78 1.00 1.28; In -1.48 1.18 -2.66; O -1.70 -0.92 -2.79", "imaginary_wavenumber_cm⁻¹": 453}, "end": {"hydrogen_is": "one H on metal and a hydroxyl", "hydrogen": [{"nearest_O_Å": 0.997, "next_O_Å": 1.78, "between_those_O_Å": 2.69, "nearest_O's_metals": "Ga at 1.88 Å (4 O), Ga at 2.05 Å (5 O), Zn at 2.20 Å (4 O)", "other_H_Å": 1.966, "Bader_charge_e": 0.64}, {"nearest_O_Å": 2.348, "its_metals": "Ga at 1.72 Å (4 O), Zn at 1.94 Å (4 O)", "other_H_Å": 1.966, "Bader_charge_e": -0.49}]}, "end_over_the_start_eV": {"r²SCAN": 0.57, "HSE06": 0.53, "DD-PBE0": 0.54, "HISS": 0.66, "HSE06, relaxed": 0.54}, "barrier_eV": {"r²SCAN": 0.73, "HSE06": 0.7, "DD-PBE0": 0.72, "HISS": 0.81, "HSE06, relaxed": 0.72}, "barrier's_range_across_methods": {"eV": 0.11, "percent_of_their_mean": 14}, "zero-point_change_eV": -0.04, "rates": {"100 °C": {"prefactor_THz": 35.0, "log10_of_the_rate_per_second": {"r²SCAN": 3.7, "HSE06": 4.1, "DD-PBE0": 3.9, "HISS": 2.7, "HSE06, relaxed": 3.9}, "range_in_decades": 1.4, "H's_rate_over_D's": 2.3}, "250 °C": {"prefactor_THz": 19.0, "log10_of_the_rate_per_second": {"r²SCAN": 6.2, "HSE06": 6.5, "DD-PBE0": 6.4, "HISS": 5.5, "HSE06, relaxed": 6.4}, "range_in_decades": 1.0, "H's_rate_over_D's": 2.1}, "400 °C": {"prefactor_THz": 12.0, "log10_of_the_rate_per_second": {"r²SCAN": 7.6, "HSE06": 7.8, "DD-PBE0": 7.7, "HISS": 7.1, "HSE06, relaxed": 7.7}, "range_in_decades": 0.8, "H's_rate_over_D's": 1.9}}}, {"hop": "from H₂ to one H on metal and a hydroxyl", "saddles_on_the_way": 1, "H_moves_Å": [0.84, 2.02], "film's_change": {"furthest_move": "O by 0.90 Å", "move_over_0.5_Å": "1 O and 1 In", "bonds_broken": "1 In–O and 1 Zn–O", "bonds_made": "1 Zn–O"}, "saddle": {"its_unstable_mode_moves_most": "H", "hydrogen": [{"nearest_O_Å": 2.247, "its_metals": "Ga at 1.84 Å (4 O)", "other_H_Å": 0.976, "Bader_charge_e": -0.4}, {"nearest_O_Å": 1.271, "next_O_Å": 2.48, "between_those_O_Å": 3.01, "nearest_O's_metals": "Zn at 1.92 Å (4 O), In at 2.18 Å (6 O), In at 2.21 Å (6 O)", "other_H_Å": 0.976, "Bader_charge_e": 0.38}], "atoms_within_3.5_Å_of_the_moving_H_xyz": "H 0.00 0.00 0.00; H 0.10 0.01 0.97; O -0.13 0.01 -1.26; Ga 1.94 -0.06 0.96; Zn 0.97 -1.50 -1.72; O 1.74 1.74 0.34; O 1.76 -1.75 0.16; In -2.30 0.06 -1.06; In 0.42 2.15 -1.44; O -1.68 2.14 -0.71; Ga 0.34 -2.81 0.58; O -2.72 0.28 1.02; O -1.13 -2.24 1.52; O 1.90 -0.19 2.82; O -2.48 -2.04 -1.18", "imaginary_wavenumber_cm⁻¹": 838}, "end": {"hydrogen_is": "one H on metal and a hydroxyl", "hydrogen": [{"nearest_O_Å": 2.48, "its_metals": "Ga at 1.67 Å (4 O)", "other_H_Å": 1.495, "Bader_charge_e": -0.47}, {"nearest_O_Å": 1.002, "next_O_Å": 2.52, "between_those_O_Å": 2.94, "nearest_O's_metals": "Zn at 1.97 Å (4 O), In at 2.25 Å (6 O), In at 2.31 Å (6 O)", "other_H_Å": 1.495, "Bader_charge_e": 0.55}]}, "end_over_the_start_eV": {"r²SCAN": 0.57, "HSE06": 0.52, "DD-PBE0": 0.52, "HISS": 0.61, "HSE06, relaxed": 0.53}, "barrier_eV": {"r²SCAN": 0.77, "HSE06": 0.78, "DD-PBE0": 0.8, "HISS": 0.92, "HSE06, relaxed": 0.8}, "barrier's_range_across_methods": {"eV": 0.15, "percent_of_their_mean": 19}, "zero-point_change_eV": 0.0, "rates": {"100 °C": {"prefactor_THz": 1.4, "log10_of_the_rate_per_second": {"r²SCAN": 1.8, "HSE06": 1.6, "DD-PBE0": 1.4, "HISS": -0.3, "HSE06, relaxed": 1.4}, "range_in_decades": 2.1, "H's_rate_over_D's": 2.4}, "250 °C": {"prefactor_THz": 0.72, "log10_of_the_rate_per_second": {"r²SCAN": 4.5, "HSE06": 4.4, "DD-PBE0": 4.2, "HISS": 3.0, "HSE06, relaxed": 4.2}, "range_in_decades": 1.5, "H's_rate_over_D's": 2.2}, "400 °C": {"prefactor_THz": 0.48, "log10_of_the_rate_per_second": {"r²SCAN": 5.9, "HSE06": 5.9, "DD-PBE0": 5.7, "HISS": 4.8, "HSE06, relaxed": 5.7}, "range_in_decades": 1.1, "H's_rate_over_D's": 2.0}}}, {"hop": "H₂ moves to another place", "saddles_on_the_way": 1, "H_moves_Å": [3.78, 3.46], "film's_change": {"furthest_move": "O by 0.33 Å"}, "saddle": {"its_unstable_mode_moves_most": "H", "hydrogen": [{"nearest_O_Å": 2.266, "its_metals": "Zn at 2.12 Å (5 O)", "other_H_Å": 0.744, "Bader_charge_e": -0.04}, {"nearest_O_Å": 2.228, "its_metals": "Zn at 2.21 Å (5 O)", "other_H_Å": 0.744, "Bader_charge_e": 0.03}], "atoms_within_3.5_Å_of_the_moving_H_xyz": "H 0.00 0.00 0.00; H 0.74 0.05 -0.03; Zn -0.06 1.61 -1.37; O 0.20 2.17 0.63; O 0.69 -2.17 -0.21; Zn -0.95 -2.00 0.87; Ga 0.53 1.10 2.07; O -0.59 -0.45 2.33; O 0.43 0.13 -2.54; Ga 0.87 -1.57 -1.95; O -2.14 1.53 -0.92; O 2.28 0.59 1.94; O -2.78 -1.44 1.07; Ga 2.11 -2.47 0.90", "imaginary_wavenumber_cm⁻¹": 364}, "end": {"hydrogen_is": "H₂", "hydrogen": [{"nearest_O_Å": 2.203, "other_H_Å": 0.745, "Bader_charge_e": -0.05}, {"nearest_O_Å": 1.91, "other_H_Å": 0.745, "Bader_charge_e": 0.02}]}, "end_over_the_start_eV": {"r²SCAN": 0.56, "HSE06": 0.51, "DD-PBE0": 0.49, "HISS": 0.43}, "barrier_eV": {"r²SCAN": 0.89, "HSE06": 0.89, "DD-PBE0": 0.88, "HISS": 0.88, "HSE06, relaxed": 0.91}, "barrier's_range_across_methods": {"eV": 0.02, "percent_of_their_mean": 3}, "zero-point_change_eV": 0.03, "rates": {"100 °C": {"prefactor_THz": 3.4, "log10_of_the_rate_per_second": {"r²SCAN": 0.5, "HSE06": 0.5, "DD-PBE0": 0.6, "HISS": 0.6, "HSE06, relaxed": 0.3}, "range_in_decades": 0.3, "H's_rate_over_D's": 1.2}, "250 °C": {"prefactor_THz": 4.2, "log10_of_the_rate_per_second": {"r²SCAN": 4.1, "HSE06": 4.1, "DD-PBE0": 4.1, "HISS": 4.1, "HSE06, relaxed": 3.9}, "range_in_decades": 0.2, "H's_rate_over_D's": 1.3}, "400 °C": {"prefactor_THz": 4.6, "log10_of_the_rate_per_second": {"r²SCAN": 6.0, "HSE06": 6.0, "DD-PBE0": 6.1, "HISS": 6.1, "HSE06, relaxed": 5.9}, "range_in_decades": 0.2, "H's_rate_over_D's": 1.3}}, "notes": ["At the end, relaxing in HSE06 led to another structure, with a move of 0.6 Å, so that has no value."]}]}], "note_on_the_runs": "A run of rough relaxations has up to four, with the time of all and the steps of the longest.", "run_times": ["rough r²SCAN relaxations of a search, in our DFT code, 9 runs (170 atoms): 129 to 580 s each on 8 vCPUs (AMD EPYC).", "rough r²SCAN bands, with their saddles and descents, in our DFT code, 22 runs (170 atoms): 572 to 3,225 s each on 8 vCPUs (AMD EPYC, Intel Xeon).", "r²SCAN saddle search and single point, in our DFT code, 3 runs (170 atoms): 194 to 294 s each on 8 vCPUs (AMD EPYC).", "single points in HSE06, DD-PBE0, HISS, with the search for lower states, in our DFT code, 6 runs (170 atoms): 37 to 52 s each on one H200.", "HSE06 saddle search and single point, in our DFT code, 3 runs (170 atoms): 25 to 32 s each on one H200.", "r²SCAN relaxation and single point, in our DFT code, 3 runs (170 atoms): 169 to 256 s each on 8 vCPUs (AMD EPYC).", "HSE06 relaxation and single point, in our DFT code, 3 runs (170 atoms): 24 to 29 s each on one H200.", "the whole cell's rough r²SCAN force constants, by finite differences, in our DFT code, 4 runs (170 atoms): 174 to 210 s each on one H200."]}